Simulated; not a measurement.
{"formula": "TlAsClF3", "space_group": "P-1", "property": "Bader charges", "method": {"name": "r²SCAN, with Bader's analysis of the density", "program": "our DFT code", "known_error": "In our tests on over 100 crystals, our DFT code's and VASP's mean charges of an element differed by 0.01 e in the median, and by about 0.3 e at most, in perchlorates, where our DFT code's match a calculation with all the electrons."}, "notes": ["A Bader charge is not an oxidation state: in a salt it's usually smaller, and in an alloy it also counts how the atoms share the space.", "Our own script averages the atoms' charges, and gives any maximum of the density on a bond between two like atoms of a non-metal or metalloid to those atoms.", "The values leave out spin–orbit coupling.", "The remaining notes are on the crystal's structure and ground state.", "Without spin–orbit coupling, the gap in r²SCAN of a halide of Tl or Pb is typically about 10% too narrow.", "With spin–orbit coupling a gap in r²SCAN is usually too narrow, so it needn't be nearer the real one than the gap without."], "values": {"mean_charges_e": {"Tl": 0.84, "As": 2.0, "Cl": -0.7, "F": -0.71}, "mean_basin_volumes_Å3": {"Tl": 31.5, "As": 15.8, "Cl": 31.6, "F": 15.7}}, "structure": {"cell": {"a": 4.559, "b": 7.63, "c": 8.404, "alpha": 112.19, "beta": 100.62, "gamma": 102.23}, "sites": [["Tl", "2i", 0.0497, 0.3417, 0.2162], ["As", "2i", 0.3489, 0.1565, 0.7125], ["Cl", "2i", 0.4112, 0.7477, 0.5696], ["F", "2i", 0.2439, 0.7816, 0.2058], ["F", "2i", 0.3022, 0.1247, 0.9047], ["F", "2i", 0.3714, 0.4105, 0.8098]], "relaxed_in": "r²SCAN", "starting_structure": "a guess, made by putting other elements into another crystal's structure, and relaxing or resizing it with learned potentials"}, "ground_state": {"method": "r²SCAN", "program": "our DFT code", "energy_above_hull_meV_per_atom": 0, "magnetic_order": "none"}, "run_times": {"this_property": ["Our DFT code, r²SCAN single point with Bader charges (12 atoms, 200 k-points): 17 s on 16 vCPUs (Intel Xeon)."]}}